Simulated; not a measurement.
{"series": "Reactions with SiH3N(CH3)2 in the gas: addition, by its Si–N(CH3)2, at a precursor's O", "what_changes": "the precursor, which may be a fragment of one or the product of its earlier exchanges, and may never have been made", "about": "These values are gathered from the members' own records, and the series may have further members that aren't given here. A pair of members is compared in the methods that have both. The methods disagree on it if two put it in opposite orders, each by more than any stated margin, and it's otherwise too close to tell if one is within that margin. Signs are counted likewise. A percentage is null where the mean size is within the margin. Agreement between methods doesn't show that they're right.", "quantities": [{"quantity": "the reaction's enthalpy at 298 K, in kJ/mol", "methods_and_checks": ["Single points in def2-TZVPD in PySCF, on ωB97X-D3(BJ) structures (or in a few cases ωB97X-V's) that the learned potential OrbMol-v2 proposed, with harmonic thermal terms. Each is one reaction of free molecules in the gas, which was listed by rule, and the pair may react faster in another way. Against measurements on small molecules, ωB97M-V missed three of our five marks. Its reaction enthalpies are off by 7 kJ/mol on average (8%) in 27 cases with no transition metal, which passed, and by 20 (24%) in 14 with one, which missed. Its 16 rates of abstraction are off threefold on average, which passed. Its 12 other rates are off twentyfold, and their changes between like cases by 106%, which missed. The worst are its only two of transition metals: Ti(NMe2)4 with NH3 is ten million times too slow, for no known reason, and Fe(CO)4 with H2, which changes spin, 20,000 times too fast. Its 20 activation energies are off by 7 kJ/mol (42%), which missed. In that order CCSD(T), which lacks that Ti case, is off by 6%, 16%, elevenfold, eightfold and 21%. Four more cases have no calculated rate. Nearly all the rates are of silanes and germanes, and none is of Mo, W, Ru, Rh or Ir, nor of an exchange between centres, a silylation, an addition to an oxo or a transfer of O."], "members": [{"member": "MoO2Br2 + SiH3N(CH3)2 → MoO(N(CH3)2)(SiH3O)Br2", "note": "Its own record has doubts.", "ωB97M-V": -82.3, "PW6B95-D3(BJ)": -87.1, "PBE0-D3(BJ)": -87.5, "r²SCAN-D4": -89.4}, {"member": "MoO2Cl2 + SiH3N(CH3)2 → MoO(N(CH3)2)(SiH3O)Cl2", "note": "Its own record has doubts.", "ωB97M-V": -75.3, "PW6B95-D3(BJ)": -81.2, "PBE0-D3(BJ)": -81.2, "r²SCAN-D4": -85.8}, {"member": "MoOCl4 + SiH3N(CH3)2 → Mo(N(CH3)2)(SiH3O)Cl4", "note": "Its own record has doubts.", "ωB97M-V": -33.9, "PW6B95-D3(BJ)": -51.3, "PBE0-D3(BJ)": -43.9, "r²SCAN-D4": -56.3}, {"member": "RuO4 + SiH3N(CH3)2 → RuO3(N(CH3)2)(SiH3O) (RuO3(N(CH3)2)(SiH3O) as a triplet)", "note": "Its own record has doubts.", "ωB97M-V": -61.5, "PW6B95-D3(BJ)": -52.4, "PBE0-D3(BJ)": -48.1, "r²SCAN-D4": -28.5}, {"member": "WO2Cl2 + SiH3N(CH3)2 → WO(N(CH3)2)(SiH3O)Cl2", "note": "Its own record has doubts.", "ωB97M-V": -106.5, "PW6B95-D3(BJ)": -109.4, "PBE0-D3(BJ)": -109.2, "r²SCAN-D4": -111.2}, {"member": "WOCl4 + SiH3N(CH3)2 → W(N(CH3)2)(SiH3O)Cl4", "ωB97M-V": -64.9, "PW6B95-D3(BJ)": -76.3, "PBE0-D3(BJ)": -70.5, "r²SCAN-D4": -79.3}, {"member": "WOF4 + SiH3N(CH3)2 → W(N(CH3)2)(SiH3O)F4", "note": "Its own record has doubts.", "ωB97M-V": -75.8, "PW6B95-D3(BJ)": -84.5, "PBE0-D3(BJ)": -78.9, "r²SCAN-D4": -90.5}], "agreement": {"margin": 4.0, "all methods": {"on_each_member's_sign": {"agree": 7, "disagree": 0}, "on_each_pair's_order": {"agree": 16, "disagree": 1, "too_close_to_tell": 4}}, "PW6B95-D3(BJ) against ωB97M-V": {"on_each_member's_sign": {"agree": 7, "disagree": 0}, "on_each_pair's_order": {"agree": 17, "disagree": 0, "too_close_to_tell": 4}, "mean_difference": -6.0, "mean_absolute_difference_as_percent_of_the_mean_size": 12.0, "mean_absolute_difference_in_changes_between_members_as_percent_of_their_mean_size": 37.1}, "PBE0-D3(BJ) against ωB97M-V": {"on_each_member's_sign": {"agree": 7, "disagree": 0}, "on_each_pair's_order": {"agree": 19, "disagree": 0, "too_close_to_tell": 2}, "mean_difference": -2.73, "mean_absolute_difference_as_percent_of_the_mean_size": 9.2, "mean_absolute_difference_in_changes_between_members_as_percent_of_their_mean_size": 29.3}, "r²SCAN-D4 against ωB97M-V": {"on_each_member's_sign": {"agree": 7, "disagree": 0}, "on_each_pair's_order": {"agree": 16, "disagree": 1, "too_close_to_tell": 4}, "mean_difference": -5.83, "mean_absolute_difference_as_percent_of_the_mean_size": 21.4, "mean_absolute_difference_in_changes_between_members_as_percent_of_their_mean_size": 71.6}}}, {"quantity": "the enthalpy of the fastest path's highest saddle over the free reactants at 298 K, in kJ/mol", "methods_and_checks": ["Single points in def2-TZVPD in PySCF, on ωB97X-D3(BJ) structures (or in a few cases ωB97X-V's) that the learned potential OrbMol-v2 proposed, with harmonic thermal terms. Each is one reaction of free molecules in the gas, which was listed by rule, and the pair may react faster in another way. Against measurements on small molecules, ωB97M-V missed three of our five marks. Its reaction enthalpies are off by 7 kJ/mol on average (8%) in 27 cases with no transition metal, which passed, and by 20 (24%) in 14 with one, which missed. Its 16 rates of abstraction are off threefold on average, which passed. Its 12 other rates are off twentyfold, and their changes between like cases by 106%, which missed. The worst are its only two of transition metals: Ti(NMe2)4 with NH3 is ten million times too slow, for no known reason, and Fe(CO)4 with H2, which changes spin, 20,000 times too fast. Its 20 activation energies are off by 7 kJ/mol (42%), which missed. In that order CCSD(T), which lacks that Ti case, is off by 6%, 16%, elevenfold, eightfold and 21%. Four more cases have no calculated rate. Nearly all the rates are of silanes and germanes, and none is of Mo, W, Ru, Rh or Ir, nor of an exchange between centres, a silylation, an addition to an oxo or a transfer of O."], "members": [{"member": "MoO2Br2 + SiH3N(CH3)2 → MoO(N(CH3)2)(SiH3O)Br2", "note": "Its own record has doubts.", "ωB97M-V": 15.8, "PW6B95-D3(BJ)": 8.4, "PBE0-D3(BJ)": 9.1, "r²SCAN-D4": 8.2}, {"member": "MoO2Cl2 + SiH3N(CH3)2 → MoO(N(CH3)2)(SiH3O)Cl2", "note": "Its own record has doubts.", "ωB97M-V": 12.0, "PW6B95-D3(BJ)": 5.7, "PBE0-D3(BJ)": 6.1, "r²SCAN-D4": 3.3}, {"member": "MoOCl4 + SiH3N(CH3)2 → Mo(N(CH3)2)(SiH3O)Cl4", "note": "Its own record has doubts.", "ωB97M-V": 73.1, "PW6B95-D3(BJ)": 56.6, "PBE0-D3(BJ)": 65.4, "r²SCAN-D4": 54.9}, {"member": "WO2Cl2 + SiH3N(CH3)2 → WO(N(CH3)2)(SiH3O)Cl2", "note": "Its own record has doubts.", "ωB97M-V": -16.9, "PW6B95-D3(BJ)": -19.6, "PBE0-D3(BJ)": -18.5, "r²SCAN-D4": -18.6}, {"member": "WOF4 + SiH3N(CH3)2 → W(N(CH3)2)(SiH3O)F4", "note": "Its own record has doubts.", "ωB97M-V": 14.5, "PW6B95-D3(BJ)": 14.6, "PBE0-D3(BJ)": 18.8, "r²SCAN-D4": 9.0}], "agreement": {"margin": 4.0, "all methods": {"on_each_member's_sign": {"agree": 4, "disagree": 0, "too_close_to_tell": 1}, "on_each_pair's_order": {"agree": 7, "disagree": 0, "too_close_to_tell": 3}}, "PW6B95-D3(BJ) against ωB97M-V": {"on_each_member's_sign": {"agree": 5, "disagree": 0}, "on_each_pair's_order": {"agree": 7, "disagree": 0, "too_close_to_tell": 3}, "mean_difference": -6.56, "mean_absolute_difference_as_percent_of_the_mean_size": 24.9, "mean_absolute_difference_in_changes_between_members_as_percent_of_their_mean_size": 20.6}, "PBE0-D3(BJ) against ωB97M-V": {"on_each_member's_sign": {"agree": 5, "disagree": 0}, "on_each_pair's_order": {"agree": 7, "disagree": 0, "too_close_to_tell": 3}, "mean_difference": -3.52, "mean_absolute_difference_as_percent_of_the_mean_size": 19.8, "mean_absolute_difference_in_changes_between_members_as_percent_of_their_mean_size": 15.8}, "r²SCAN-D4 against ωB97M-V": {"on_each_member's_sign": {"agree": 4, "disagree": 0, "too_close_to_tell": 1}, "on_each_pair's_order": {"agree": 7, "disagree": 0, "too_close_to_tell": 3}, "mean_difference": -8.34, "mean_absolute_difference_as_percent_of_the_mean_size": 31.5, "mean_absolute_difference_in_changes_between_members_as_percent_of_their_mean_size": 19.7}}}]}